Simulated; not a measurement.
{"material": "P2₁/m ZrS₃(001) on F-43m ZnTe(110)", "family": "junctions of semiconductors and insulators", "design": {"substrate": "ZnTe", "film": "ZrS3", "fit": 1}, "method": "One abrupt interface between two stoichiometric slabs in vacuum, at 0 K, with the film strained to the substrate. Indices are on the axes of each space group's standard setting. Each crystal was relaxed beforehand in r²SCAN+rVV10 in VASP. The learned potential PET-MAD ranked its faces and endings, and with D3 chose the arrangement, and but for magnetic metals and some other magnets set the film's thinning and inner displacements and each slab's far face, which DFT holds as they are. r²SCAN+rVV10 in our DFT code (PAW, 480 eV, dipole correction) relaxed up to 6 Å on each side of the interface, and the same atoms of each slab alone, for up to three pairs of endings. The values are those of the pair with the highest work of separation less the cost of its two cuts, which is the potential's less what the bare slabs gain in DFT. Band edges are those of the unstrained bulk crystals in HSE06, plus any spin–orbit shift from r²SCAN in VASP, lined up by the atoms' potentials in each slab's middle, and followed to the interface along any field there.", "check_against_measurements": {"summary": "The valence offsets were compared with published measurements on 103 pairs, whatever face was measured, and the conduction offsets on 40, many of them derived from measured gaps. They were 0.91 and 0.93 eV off (root mean square). Half of the valence offsets were within 0.38 eV, but 19 missed by over 1 eV, and the worst by 3.9 eV. Sorted afterwards, those with a face that is said to be made neutral by a partly filled plane, or with a warning of a field, did no better than predicting no change, and those with a gap of over 6 eV were about 1.2 eV off. The work and the dipole are unchecked. About a fifth of the library was added after this comparison: most of its magnets, ordered alloys and semimetals, every crystal of over 24 atoms, and those with Pr, Nd or a noble gas.", "properties": {"valence offset": {"bar": "missed, with a mean error in a change of 0.92 eV, against a bar of 0.35 and 1.76 for predicting no change", "least_change_taken_as_resolved": "0.95 eV"}, "conduction offset": {"bar": "missed, with a mean error in a change of 0.70 eV, against a bar of 0.35 and 1.42 for predicting no change", "least_change_taken_as_resolved": "0.95 eV"}}}, "known_limit": "Our DFT code often warns that a k-mesh, which is shifted off Γ, lacks the crystal's symmetry. For 107 bulk crystals with that warning, the HSE06 gaps were within 0.1 eV of VASP's. Its effect on the slabs is untested.", "warnings": ["Nothing tests how far the two crystals would react in time, or whether this interface could be grown. Other faces, endings or oxygen contents can give very different values."], "substrate": {"formula": "ZnTe", "space_group": "F-43m", "lattice_lengths_A": [6.085, 6.085, 6.085], "face": "(110)", "cells_in_the_ending": 1, "outer_planes_before_relaxing": "ZnTe, ZnTe at 2.2 Å", "on_the_relaxed_bare_face": "each element's outermost atom lies at a depth of 0.0 Å for Te and 0.7 Å for Zn", "hse06_gap_eV": 2.03, "r2scan_rvv10_gap_without_spin_orbit_coupling_eV": 1.83, "spin_orbit_coupling_included": true, "bare_ionisation_energy_eV": 5.37, "bare_electron_affinity_eV": 3.34}, "film": {"formula": "ZrS3", "space_group": "P2_1/m", "lattice_lengths_A": [5.143, 3.637, 9.022], "face": "(001)", "cells_in_the_ending": 1, "outer_planes_before_relaxing": "S₂, Zr at 1.6 Å, S at 2.5 Å", "on_the_relaxed_bare_face": "each element's outermost atom lies at a depth of 0.0 Å for S and 1.6 Å for Zr", "note": "The lattice lengths are the unstrained crystal's, and the bare levels the strained film's.", "hse06_gap_eV": 1.97, "r2scan_rvv10_gap_without_spin_orbit_coupling_eV": 1.43, "spin_orbit_coupling_included": true, "bare_ionisation_energy_eV": 6.48, "bare_electron_affinity_eV": 4.51}, "fit": "3 cells of ZrS₃(001) on 2 of ZnTe(110), with [1-10] along [001], in 52.4 Å² and 108 atoms; the film is strained by −3.4% and −3.4% in the plane and +2.3% along its normal", "values": {"valence_offset_eV": -1.09, "conduction_offset_eV": -1.16, "work_of_separation_J_per_m2": 0.23, "shortest_distance_across_A": 3.71, "interface_dipole_eV": 0.02, "alignment": "staggered (type II), with the lower conduction edge in ZrS₃ and the higher valence edge in ZnTe"}, "standard_errors": {}, "definitions": {"valence_offset_eV": "The film's valence edge less the substrate's.", "conduction_offset_eV": "The film's conduction edge less the substrate's.", "work_of_separation_J_per_m2": "The energy to part the interface into two relaxed slabs, with the film still strained.", "shortest_distance_across_A": "The shortest distance between an atom of the substrate and one of the film.", "interface_dipole_eV": "How far joining raises the film's levels against the substrate's, from where a common vacuum level puts them."}, "search": ["the learned potential PET-MAD, with D3's dispersion, relaxed 32 placings, and has a work of separation of 0.24 J/m² for this one", "ZnTe ends, before relaxing and in one cell of its face, in ZnTe, ZnTe at 2.2 Å", "ZrS₃ ends, before relaxing and in one cell of its face, in S₂, Zr at 1.6 Å, S at 2.5 Å"], "other_endings": [], "bonding": "shortest distance across 3.71 Å (S–Te, the film's atom first); contacts within 1.17 times their covalent radii and 0.7 Å of both atoms' shortest: none", "structure": {"cell_A": [[0.0, 6.085, 0.0], [-8.606, 0.0, 0.0], [0.0, 0.0, 60.48]], "symbols": "Zn Te Zn Te Zn Te Zn Te Zn Te Zn Te Zn Te Zn Te Zn Te Zn Te Zn Te Zn Te Zn Te Zn Te Zn Te Zn Te Zn Te Zn Te S S Zr S S Zr S S S S Zr S S Zr S S S S Zr S S Zr S S S S Zr S S Zr S S S S Zr S S Zr S S S S Zr S S Zr S S S S Zr S S Zr S S S S Zr S S Zr S S S S Zr S S Zr S S", "substrate_atoms": 36, "positions_from_the_learned_potential_A": [[-4.31, 5.62, 8.39], [-2.15, 4.4, 7.67], [-2.15, 3.06, 9.93], [-4.31, 1.53, 10.03], [-4.3, 6.07, 12.18], [-2.15, 4.55, 12.14], [-2.15, 3.04, 14.3], [-4.3, 1.52, 14.3], [-4.3, 0.0, 16.45], [-2.15, 4.56, 16.45], [-2.15, 3.04, 18.6], [-4.3, 1.52, 18.6], [-4.3, 6.07, 20.74], [-2.15, 4.55, 20.76], [-2.15, 3.06, 22.98], [-4.3, 1.53, 22.87], [-4.3, 5.65, 24.54], [-2.15, 4.41, 25.22], [-0.01, 5.62, 8.39], [-6.46, 4.4, 7.67], [-6.46, 3.06, 9.93], [-0.0, 1.53, 10.03], [-8.61, 6.07, 12.18], [-6.45, 4.55, 12.14], [-6.45, 3.04, 14.3], [0.0, 1.52, 14.3], [0.0, 0.0, 16.45], [-6.45, 4.56, 16.45], [-6.45, 3.04, 18.6], [0.0, 1.52, 18.6], [-8.6, 6.07, 20.74], [-6.46, 4.55, 20.76], [-6.45, 3.06, 22.97], [-8.61, 1.54, 22.86], [-0.01, 5.65, 24.53], [-6.46, 4.43, 25.2], [-1.42, 5.38, 52.81], [-3.1, 3.01, 52.8], [-5.13, 3.17, 51.2], [-3.7, 5.2, 50.25], [-3.7, 2.16, 49.29], [-2.26, 4.19, 48.35], [-4.3, 4.35, 46.75], [-3.11, 6.04, 46.73], [-3.64, 2.25, 43.66], [-2.44, 3.93, 43.64], [-4.48, 4.09, 42.04], [-3.05, 0.03, 41.11], [-3.05, 3.08, 40.13], [-1.61, 5.11, 39.2], [-3.65, 5.27, 37.6], [-5.32, 2.9, 37.58], [-2.99, 3.17, 34.5], [-1.79, 4.84, 34.49], [-3.83, 5.01, 32.89], [-5.27, 2.98, 31.95], [-2.4, 4.0, 30.99], [-3.83, 1.97, 30.05], [-3.0, 0.11, 28.43], [-4.67, 3.84, 28.46], [-4.29, 1.32, 52.81], [-5.97, 5.04, 52.8], [-8.0, 5.2, 51.2], [-6.56, 1.14, 50.25], [-6.56, 4.19, 49.29], [-5.13, 0.13, 48.35], [-7.17, 0.3, 46.75], [-5.97, 1.98, 46.73], [-6.51, 4.27, 43.66], [-5.31, 5.95, 43.64], [-7.35, 0.03, 42.04], [-5.92, 2.06, 41.11], [-5.91, 5.11, 40.13], [-4.48, 1.05, 39.2], [-6.52, 1.22, 37.6], [-8.19, 4.93, 37.58], [-5.86, 5.19, 34.5], [-4.66, 0.79, 34.49], [-6.7, 0.95, 32.89], [-8.13, 5.01, 31.95], [-5.27, 6.02, 30.99], [-6.7, 4.0, 30.05], [-5.85, 2.14, 28.42], [-7.55, 5.87, 28.45], [-7.16, 3.35, 52.81], [-0.23, 0.98, 52.8], [-2.26, 1.14, 51.2], [-0.83, 3.17, 50.25], [-0.83, 0.13, 49.29], [-8.0, 2.16, 48.35], [-1.43, 2.32, 46.75], [-0.24, 4.01, 46.73], [-0.78, 0.22, 43.66], [-8.18, 1.9, 43.64], [-1.61, 2.06, 42.04], [-0.18, 4.09, 41.11], [-0.18, 1.05, 40.13], [-7.35, 3.08, 39.2], [-0.78, 3.24, 37.6], [-2.46, 0.87, 37.58], [-0.12, 1.14, 34.5], [-7.53, 2.82, 34.49], [-0.96, 2.98, 32.89], [-2.4, 0.95, 31.95], [-8.14, 1.97, 30.99], [-0.97, 6.03, 30.05], [-0.12, 4.17, 28.45], [-1.81, 1.8, 28.43]], "relaxed_positions_A": [[-4.31, 5.62, 8.39], [-2.15, 4.4, 7.67], [-2.15, 3.06, 9.93], [-4.31, 1.53, 10.03], [-4.3, 6.07, 12.18], [-2.15, 4.55, 12.14], [-2.15, 3.04, 14.3], [-4.3, 1.52, 14.3], [-4.3, 0.0, 16.45], [-2.15, 4.56, 16.45], [-2.15, 3.04, 18.6], [-4.3, 1.52, 18.6], [-4.3, 6.07, 20.73], [-2.15, 4.55, 20.77], [-2.15, 3.07, 22.99], [-4.3, 1.53, 22.88], [-4.3, 5.65, 24.54], [-2.16, 4.41, 25.24], [-0.01, 5.62, 8.39], [-6.46, 4.4, 7.67], [-6.46, 3.06, 9.93], [-0.0, 1.53, 10.03], [-8.61, 6.07, 12.18], [-6.45, 4.55, 12.14], [-6.45, 3.04, 14.3], [0.0, 1.52, 14.3], [0.0, 0.0, 16.45], [-6.45, 4.56, 16.45], [-6.45, 3.04, 18.6], [0.0, 1.52, 18.6], [-8.61, 6.07, 20.73], [-6.46, 4.55, 20.77], [-6.45, 3.06, 22.97], [-8.61, 1.53, 22.88], [-0.02, 5.65, 24.53], [-6.46, 4.42, 25.21], [-1.42, 5.38, 52.82], [-3.1, 3.01, 52.81], [-5.13, 3.18, 51.21], [-3.7, 5.2, 50.26], [-3.7, 2.16, 49.3], [-2.26, 4.19, 48.36], [-4.3, 4.36, 46.76], [-3.11, 6.04, 46.74], [-3.64, 2.25, 43.67], [-2.45, 3.93, 43.65], [-4.48, 4.09, 42.05], [-3.05, 0.04, 41.12], [-3.05, 3.08, 40.14], [-1.61, 5.11, 39.21], [-3.65, 5.28, 37.61], [-5.33, 2.9, 37.59], [-2.99, 3.17, 34.51], [-1.8, 4.85, 34.5], [-3.83, 5.01, 32.9], [-5.26, 2.98, 31.96], [-2.4, 4.0, 30.99], [-3.83, 1.97, 30.04], [-3.0, 0.11, 28.45], [-4.67, 3.84, 28.46], [-4.29, 1.32, 52.82], [-5.97, 5.04, 52.81], [-8.0, 5.2, 51.21], [-6.56, 1.15, 50.26], [-6.56, 4.19, 49.3], [-5.13, 0.13, 48.36], [-7.17, 0.3, 46.76], [-5.98, 1.98, 46.74], [-6.51, 4.28, 43.67], [-5.31, 5.96, 43.65], [-7.35, 0.04, 42.05], [-5.92, 2.07, 41.12], [-5.92, 5.11, 40.14], [-4.48, 1.05, 39.21], [-6.52, 1.22, 37.61], [-8.19, 4.93, 37.59], [-5.86, 5.2, 34.51], [-4.66, 0.79, 34.5], [-6.7, 0.96, 32.9], [-8.14, 5.01, 31.96], [-5.27, 6.03, 30.99], [-6.7, 4.0, 30.05], [-5.86, 2.15, 28.43], [-7.54, 5.86, 28.45], [-7.16, 3.35, 52.82], [-0.23, 0.98, 52.81], [-2.26, 1.15, 51.21], [-0.83, 3.18, 50.26], [-0.83, 0.13, 49.3], [-8.0, 2.16, 48.36], [-1.43, 2.33, 46.76], [-0.24, 4.01, 46.74], [-0.78, 0.22, 43.67], [-8.18, 1.9, 43.65], [-1.61, 2.07, 42.05], [-0.18, 4.09, 41.12], [-0.18, 1.05, 40.14], [-7.35, 3.08, 39.21], [-0.78, 3.25, 37.61], [-2.46, 0.87, 37.59], [-0.13, 1.14, 34.51], [-7.53, 2.82, 34.5], [-0.96, 2.98, 32.9], [-2.4, 0.96, 31.96], [-8.14, 1.97, 30.99], [-0.97, 6.03, 30.05], [-0.12, 4.16, 28.46], [-1.8, 1.8, 28.43]], "largest_force_eV_per_A": 0.011}, "notes_on_the_results": {"warnings": ["In the slab of ZrS₃, the elements' potentials have shifted from the bulk's by amounts that differ by 0.26 eV, and their mean places its edges."]}, "run_times": ["structure search with the learned potential PET-MAD and D3 (108 atoms): 196 s on 16 vCPUs (Intel Xeon).", "r²SCAN+rVV10 potentials and edges of a bulk crystal in our DFT code, 2 runs (2 to 8 atoms): 4 to 8 s each on 16 vCPUs (AMD EPYC).", "HSE06 band edges of a bulk crystal in our DFT code, 2 runs (2 to 8 atoms): 9 to 26 s each on 16 vCPUs (AMD EPYC, Intel Xeon).", "r²SCAN+rVV10 relaxation of a slab in our DFT code, 3 runs (36 to 108 atoms): 48 to 382 s each on 16 vCPUs (Intel Xeon).", "r²SCAN+rVV10 single point of a slab in our DFT code, 3 runs (36 to 108 atoms): 81 to 421 s each on 16 vCPUs (Intel Xeon)."]}